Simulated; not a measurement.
{"material": "perovskite BaTiO₃ with 2 Ca for Ba and 2 Zr for Ti in 8 formula units, with its cations in a quasi-random order, stress-free", "wanted": "its energy against competing phases", "series": ["perovskite ATiO₃ with 2 Ca for A and 2 Zr for Ti in 8 formula units, with its cations in a quasi-random order, stress-free: A changes", "perovskite BaTiO₃ with 2 M for Ba and 2 Zr for Ti in 8 formula units, with its cations in a quasi-random order, stress-free: M changes", "perovskite BaTiO₃ with n times 1 Ca for Ba and 1 Zr for Ti, with its cations in a quasi-random order, stress-free: the share changes", "perovskite BaTiO₃ with 2 Ca for Ba and 2 M for Ti in 8 formula units, with its cations in a quasi-random order, stress-free: M changes", "perovskite BaTiO₃ with 2 Ca for Ba in 8 formula units, made neutral, with its cations in a quasi-random order, stress-free: what makes it neutral changes"], "method": "Plane-wave PAW DFT in VASP 6.6.1 (a patched build, r10), at 0 K and without spin, in a neutral periodic cell, Ba₆Ca₂Ti₆Zr₂O₂₄. It has a cutoff of 600 eV, mostly the GW potentials, a correction for Pulay stress, and 8 k-points, moved a quarter of a step off Γ. Its cations' order is the one in that cell whose pair correlations are nearest to a random alloy's. The learned potential PET-MAD searched for distortions from 34 shaken starts, and PBEsol relaxed its lowest 3 minima and went on from the lowest. As the cell repeats, its added Ca and Zr atoms form endless rows of sites under 4 Å apart. Each functional relaxed the atoms and the lattice itself, and went on downhill wherever a vibration at Γ was unstable, alone or with a strain, whose stiffness was taken from the learned potential. So only distortions with this cell's period were tried. Each other phase has its own search and relaxations, in a cell and on a k-mesh of its own. HSE06's energies are for the r²SCAN+rVV10 structures, as PBEsol's on a fine k-mesh plus the hybrid's change from it on a coarse one.", "definitions": "A formula unit is that of the undoped host, BaTiO₃, with its share of any added or missing atoms. Energies have no zero-point or thermal part, and no surfaces. A cell's framework is the bonds of the cations on Ti's sites, up to 1.3 times each one's mean length. The cell counts as its phase while it keeps most of the ideal framework's bonds, gains few others, and keeps roughly its shape, so it may be tilted, distorted, or rebuilt around a dopant. Coordinations are Hoppe's effective ones. Other compounds of these elements, which weren't tried, may lie lower.", "known_errors": ["These energies have no check against measurements for such oxides.", "In four cases, finer k-meshes moved these energies by up to 1.5 meV per formula unit (6% of that difference), and HSE06's by up to 4 meV (1% of that one).", "A doped cell is one arrangement, and not an average over them. So the arrangement, and the cell's shape, can decide the sign of a change, and of a trend with the share.", "The learned potential slightly favours polar forms. Of the first 135 cells that were searched again from another seed, two ended lower, by 1 and 4 meV per formula unit. "], "a_formula_unit_could_split_into": {"perovskite BaTiO₃": 0.75, "perovskite CaZrO₃": 0.25}, "its energy over the compounds into which it could split, in meV per formula unit": {"r²SCAN+rVV10": 120.5, "PBEsol": 117.8, "LDA": 148.3, "HSE06": 84.3, "methods_agree_on_the_sign": "yes"}, "each_phase_in_r²SCAN+rVV10": {"perovskite": {"space_group": "Cm", "a_b_c_A": [4.123, 3.992, 3.992], "volume_per_formula_unit_A3": 65.72, "mean_bond_A_and_coordination": {"Ca": [2.561, 7.1], "Ba": [2.86, 11.7], "Ti": [1.923, 4.8], "Zr": [2.074, 6.0]}, "framework's_bonds": {"ideal": 48, "lost": 0, "new": 0}, "largest_shift_from_an_ideal_site_A": 0.54, "HSE06_gap_eV": 3.96}, "perovskite BaTiO₃": {"space_group": "R3m", "a_b_c_A": [4.005, 4.005, 4.007], "volume_per_formula_unit_A3": 64.27, "mean_bond_A_and_coordination": {"Ba": [2.829, 11.9], "Ti": [1.952, 5.1]}, "framework's_bonds": {"ideal": 24, "lost": 0, "new": 0}, "largest_shift_from_an_ideal_site_A": 0.19, "HSE06_gap_eV": 3.87}, "perovskite CaZrO₃": {"space_group": "Pnma", "a_b_c_A": [4.003, 4.003, 3.995], "volume_per_formula_unit_A3": 63.97, "mean_bond_A_and_coordination": {"Ca": [2.438, 6.3], "Zr": [2.098, 6.0]}, "framework's_bonds": {"ideal": 24, "lost": 0, "new": 0}, "largest_shift_from_an_ideal_site_A": 0.65, "HSE06_gap_eV": 5.68}}, "run_times": ["a search with the learned potential PET-MAD, 3 runs (20 to 40 atoms): 64 to 234 s each on 16 vCPUs (AMD EPYC).", "PBEsol relaxation in VASP, 4 runs (40 atoms): 337 to 748 s each on 32 vCPUs (AMD EPYC).", "PBEsol forces on displaced atoms in VASP, 4 runs (40 atoms): 1,589 to 3,836 s each on 32 vCPUs (AMD EPYC).", "r²SCAN+rVV10 relaxation in VASP, 2 runs (40 atoms): 935 to 1,621 s each on 32 vCPUs (AMD EPYC).", "PBEsol permittivity and Born charges by perturbation theory in VASP, 2 runs (40 atoms): 1,547 to 3,060 s each on 32 vCPUs (AMD EPYC).", "r²SCAN+rVV10 forces on displaced atoms in VASP, 5 runs (40 atoms): 904 to 1,361 s each on 32 vCPUs (AMD EPYC, Intel Xeon).", "r²SCAN+rVV10 relaxation under constant forces in VASP, 5 runs (40 atoms): 1,406 to 2,686 s each on 32 vCPUs (AMD EPYC, Intel Xeon).", "r²SCAN+rVV10 levels on a fine mesh in VASP (40 atoms): 730 s on 32 vCPUs (Intel Xeon).", "PBEsol relaxation under constant forces in VASP, 3 runs (40 atoms): 321 to 1,254 s each on 32 vCPUs (AMD EPYC).", "PBEsol levels on a fine mesh in VASP, 2 runs (40 atoms): 413 to 499 s each on 32 vCPUs (AMD EPYC, Intel Xeon).", "LDA relaxation in VASP, 3 runs (40 atoms): 202 to 1,205 s each on 32 vCPUs (AMD EPYC, Intel Xeon).", "LDA forces on displaced atoms in VASP, 7 runs (40 atoms): 184 to 1,448 s each on 32 vCPUs (AMD EPYC, Intel Xeon).", "LDA permittivity and Born charges by perturbation theory in VASP (40 atoms): 1,676 s on 32 vCPUs (AMD EPYC).", "LDA relaxation under constant forces in VASP, 2 runs (40 atoms): 545 to 921 s each on 32 vCPUs (AMD EPYC, Intel Xeon).", "LDA levels on a fine mesh in VASP (40 atoms): 552 s on 32 vCPUs (AMD EPYC).", "HSE06 single point in VASP, 3 runs (20 to 40 atoms): 410 to 918 s each on 32 vCPUs (AMD EPYC).", "dielectric-dependent hybrid single point in VASP (40 atoms): 883 s on 32 vCPUs (Intel Xeon).", "PBEsol relaxation in VASP, 6 runs (20 atoms): 86 to 265 s each on 16 vCPUs (AMD EPYC, Intel Xeon).", "PBEsol forces on displaced atoms in VASP, 4 runs (20 atoms): 560 to 845 s each on 16 vCPUs (AMD EPYC).", "r²SCAN+rVV10 relaxation in VASP, 2 runs (20 atoms): 628 to 686 s each on 16 vCPUs (AMD EPYC).", "PBEsol permittivity and Born charges by perturbation theory in VASP, 2 runs (20 atoms): 764 to 1,120 s each on 16 vCPUs (AMD EPYC, Intel Xeon).", "r²SCAN+rVV10 forces on displaced atoms in VASP, 4 runs (20 atoms): 710 to 871 s each on 16 vCPUs (AMD EPYC).", "LDA relaxation in VASP, 2 runs (20 atoms): 154 to 174 s each on 16 vCPUs (AMD EPYC, Intel Xeon).", "LDA forces on displaced atoms in VASP, 2 runs (20 atoms): 442 to 547 s each on 16 vCPUs (AMD EPYC).", "PBEsol levels on a fine mesh in VASP, 2 runs (20 atoms): 126 to 291 s each on 16 vCPUs (AMD EPYC)."]}